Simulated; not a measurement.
{"series": "Pairs of B on a site of C with a defect between the sites in 4H-SiC, at the charge -1", "what_changes": "the partner", "about": "These values are gathered from the members' own records, and the series may have further members that aren't given here. A pair of members is compared in the methods that have both. The methods disagree on it if two put it in opposite orders, each by more than any stated margin, and it's otherwise too close to tell if one is within that margin. Signs are counted likewise. A percentage is null where the mean size is within the margin. Agreement between methods doesn't show that they're right.", "quantities": [{"quantity": "the relaxation volume with the Fermi level tied to the valence band's edge, in Å³", "methods_and_checks": ["Plane-wave PAW DFT, from supercells' stresses, with each method on its own lattice. Against measurements, and as a share of their mean size, HSE06 missed the volumes of 12 dopants in Si, Ge, GaAs and diamond by 20% on average, the pressure shifts of 16 levels in Si, Ge, GaAs and InP by 19%, and the traceless dipoles of 6 defects in Si and diamond by 26%, with every clear sign right. Most of those levels' shifts are largely the band's own. No other host was checked, and so no oxide or nitride."], "members": [{"member": "an interstitial C", "HSE06": 15.2, "DD-r²SCAN": 15.4, "r²SCAN": 15.5}, {"member": "an interstitial O", "HSE06": 14.2, "DD-r²SCAN": 14.4, "r²SCAN": 14.6}], "agreement": {"margin": 0.7, "all methods": {"on_each_member's_sign": {"agree": 2, "disagree": 0}, "on_each_pair's_order": {"agree": 1, "disagree": 0}}, "DD-r²SCAN against HSE06": {"on_each_member's_sign": {"agree": 2, "disagree": 0}, "on_each_pair's_order": {"agree": 1, "disagree": 0}, "mean_difference": 0.2, "mean_absolute_difference_as_percent_of_the_mean_size": 1.4, "mean_absolute_difference_in_changes_between_members_as_percent_of_their_mean_size": 0.0}, "r²SCAN against HSE06": {"on_each_member's_sign": {"agree": 2, "disagree": 0}, "on_each_pair's_order": {"agree": 1, "disagree": 0}, "mean_difference": 0.35, "mean_absolute_difference_as_percent_of_the_mean_size": 2.4, "mean_absolute_difference_in_changes_between_members_as_percent_of_their_mean_size": 10.0}}}]}